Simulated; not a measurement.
{"solid": "V2O3", "about": "A crystal that was calculated as a possible film or rival in conductors' atomic layer deposition. It may be unstable, or no solid at these temperatures. It was relaxed from 2 structures of databases, of which the lowest goes on, with no shaking. No other forms were searched, so this needn't be the lowest or the usual one.", "method": "Plane-wave PAW DFT, with no Hubbard U or spin–orbit coupling. rev-vdW-DF2 made the structures, and the other functionals are single points on those. Each energy had a search for lower electronic states, and is extrapolated to no smearing. optB88-vdW is close kin to rev-vdW-DF2, so their agreement shows little, and RPBE has no dispersion, which leaves layered and molecular crystals strained or unbound. Every functional's thermal terms come from rev-vdW-DF2's harmonic phonons (by phonopy), at a fixed volume, with no electronic, magnetic or configurational entropy. Melting, sublimation and other changes of phase are ignored.", "lab_check": "This sort of solid hasn't been checked against measurements here.", "formation_in_eV_an_atom": {"from": "solid V and O₂ as an ideal gas at 1 bar", "static_energy": {"rev-vdW-DF2": -2.442, "r²SCAN+rVV10": -2.681, "optB88-vdW": -2.538, "RPBE": -2.083}, "agreement_on_that": "The methods agree on the sign, and range over 0.60 eV an atom, or 25% of their mean.", "enthalpy_at_298_K": {"rev-vdW-DF2": -2.43, "r²SCAN+rVV10": -2.669, "optB88-vdW": -2.527, "RPBE": -2.071}, "free_energy_at_200_°C": {"rev-vdW-DF2": -2.144, "r²SCAN+rVV10": -2.383, "optB88-vdW": -2.24, "RPBE": -1.785}, "free_energy_at_300_°C": {"rev-vdW-DF2": -2.084, "r²SCAN+rVV10": -2.323, "optB88-vdW": -2.181, "RPBE": -1.725}, "free_energy_at_400_°C": {"rev-vdW-DF2": -2.026, "r²SCAN+rVV10": -2.264, "optB88-vdW": -2.122, "RPBE": -1.666}}, "in_rev-vdW-DF2": {"space_group": "R-3c (167)", "begun_in": "C2/c", "volume_in_Å³_an_atom": 9.58, "shortest_distances_in_Å": {"O–O": 2.714, "O–V": 1.958, "V–V": 2.577}, "structure": {"cell": {"a_Å": 4.823, "b_Å": 4.823, "c_Å": 5.51, "alpha": 115.959, "beta": 115.959, "gamma": 60.0}, "fractional_positions": "V 0.1596 0.6597 0.4790; V 0.3403 0.8404 0.0210; V 0.8404 0.3403 0.5210; V 0.6597 0.1596 0.9790; O 0.9250 0.0750 0.7500; O 0.0750 0.9250 0.2500; O 0.4250 0.2500 0.2499; O 0.5750 0.7500 0.7501; O 0.2500 0.4250 0.7499; O 0.7500 0.5750 0.2501"}, "other_forms": [{"space_group": "Ia-3 (206)", "higher_by_eV_an_atom": 0.074}], "phonons": {"atoms_in_the_supercell": 60, "highest_in_cm⁻¹_with_no_LO–TO_splitting": 611, "zero_point_energy_in_eV_an_atom": 0.071, "entropy_at_298_K_in_J/K_a_mole_of_formula_units": 77.2}}, "Kohn–Sham_gap_in_eV_on_the_k-mesh,_which_can_miss_the_band_edges_or_a_crossing": {"rev-vdW-DF2": 0.0, "r²SCAN+rVV10": 0.02, "optB88-vdW": 0.0, "RPBE": 0.0}, "moments_in_μB": {"rev-vdW-DF2": {"largest_on_an_atom": 1.03, "net_a_formula_unit": 2.23}, "r²SCAN+rVV10": {"largest_on_an_atom": 1.59, "net_a_formula_unit": 0.0}, "optB88-vdW": {"largest_on_an_atom": 1.04, "net_a_formula_unit": 2.25}, "RPBE": {"largest_on_an_atom": 1.07, "net_a_formula_unit": 2.28}}, "doubts": ["Only collinear magnetic orders that fit this cell were searched. Without a U these functionals describe such a salt's open d shells poorly.", "Some of these results are doubtful; see the notes after them."], "notes_on_the_results": {"doubts": ["In r²SCAN+rVV10 the search couldn't confirm that its electronic state is the lowest."]}, "run_times": ["rev-vdW-DF2 relaxation of a crystal, 2 runs (10 to 40 atoms): 11 to 22 s each on 16 vCPUs (AMD EPYC, Intel Xeon).", "rev-vdW-DF2 single point, with a search for lower electronic states, 2 runs (10 to 40 atoms): 29 to 46 s each on 16 vCPUs (AMD EPYC, Intel Xeon).", "r²SCAN+rVV10 single point, with a search for lower electronic states (10 atoms): 128 s on 16 vCPUs (AMD EPYC).", "optB88-vdW single point, with a search for lower electronic states (10 atoms): 45 s on 16 vCPUs (Intel Xeon).", "RPBE single point, with a search for lower electronic states (10 atoms): 14 s on 16 vCPUs (AMD EPYC).", "rev-vdW-DF2 forces for phonopy's finite displacements, in the DFT code (60 atoms): 798 s on 16 vCPUs (Intel Xeon)."]}